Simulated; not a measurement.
{"step": "cyclo[CH(SiI)CHCHCHCH]* → cyclo[CH(Si)CHCHCHCH]* + I*", "face": "PtSi(011)", "method": "r²SCAN+rVV10 single points in two plane-wave PAW programs, our DFT code and VASP 6.6.1 (at 600 eV, mostly on its GW or hard potentials, with real-space projectors and from a rough start in RPBE), on a saddle and the minima on its two sides, as rev-vdW-DF2 made them from a learned potential's path. They share the slab of 96 atoms, the k-mesh and the smearing. Both values are without spin, so that they can be compared. rev-vdW-DF2 found no moment at the saddle, though r²SCAN may have a lower, magnetic state. The minima needn't be the lowest states of the reactants and products, and a star marks what is adsorbed. This tests the programs, and says nothing of the functional's own error.", "bonded": {"before": "Si to 2 Pt and 1 Si; C to 1 Si (×2)", "top": "I to 1 Si; Si to 2 Pt and 1 Si; C to 1 Si (×2)", "after": "I to 1 Si; Si to 2 Pt and 2 Si; C to 1 Si (×2)"}, "top_above_the_minimum_before_it_eV": {"our DFT code": 0.052, "VASP": 0.057, "difference": "0.005 eV, of values near zero"}, "top_above_the_minimum_after_it_eV": {"our DFT code": 0.466, "VASP": 0.469, "difference": "0.003 eV, 0.6% of their mean size"}, "run_times": ["r²SCAN+rVV10 single point on a slab in our DFT code, with a search for lower electronic states, 3 runs (108 atoms): 171 to 266 s each on 16 vCPUs (AMD EPYC, Intel Xeon)."]}